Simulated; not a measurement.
{"series": "Tensile strength of grain boundaries of Cu (fcc) with Bi", "what_changes": "the boundary, and with it the coverage", "about": "These values are gathered from the members' own records, and the series may have further members that aren't given here. A pair of members is compared in the methods that have both. The methods disagree on it if two put it in opposite orders, each by more than any stated margin, and it's otherwise too close to tell if one is within that margin. Signs are counted likewise. A percentage is null where the mean size is within the margin. Agreement between methods doesn't show that they're right.", "quantities": [{"quantity": "the ideal tensile strength, in GPa"}, {"quantity": "its change from that of the clean boundary, in per cent", "methods_and_checks": ["Plane-wave PAW DFT in VASP 6.6.1 (our patched build, which its runs name), at 0 K, without vibrations or spin–orbit coupling. A periodic bicrystal is stretched along its boundaries' normal, with its width held at the bulk's and no shear strain, and its atoms are relaxed at each step. The strength is the highest normal stress on that path. r²SCAN, PBEsol and RPBE each have a path of their own, on their own lattice and with their own random shaking. The cell is too small for a crack or a dislocation to start locally, so this is an ideal strength, far above a real one. In our tests, other shaking and a finer k-mesh changed 15 strengths of six boundaries by a median 2%, but one by over 10% (Cu with Bi), and moved Cu's stresses before the peak by up to 9% of its strength, and Al's by about 5%. Merely rerunning an Ir boundary that rearranges changed its strength by up to 12%. Doubling the cell's narrow side lowered the strength of Mo's Σ5 (310) by 11%, and made the Σ3 (111) of Mo and W give way sooner too, but didn't change that of NiAl's Σ5 (310). A second code, our DFT code, with the unstretched cell's height and shear relaxed, gave seven r²SCAN strengths from 5% lower to 0.5% higher. This sort passed its lab check, of the sign of a guest's effect in metals, but with no margin. By the median of two or three boundaries, r²SCAN had the right sign for 36 of 37 pairs of guest and metal that mechanical tests find embrittled, and for 4 of 6 that they find strengthened. Three of those six changes are within 2% of zero, and it wrongly has Th weaken Ir by about 30%. Two more pairs had too few values. Most of the measurements are loose, and the strengths' sizes are unchecked."], "members": [{"member": "Σ5 (210)[001] symmetric tilt boundary, at 7.0 atoms per nm²", "r²SCAN": -44.7, "RPBE": -42.5}, {"member": "Σ5 (310)[001] symmetric tilt boundary, at 4.9 atoms per nm²", "r²SCAN": -37.5, "RPBE": -20.6}, {"member": "Σ9 (221)[1-10] symmetric tilt boundary, at 2.6 atoms per nm²", "note": "In r²SCAN, the boundary with Bi has a step that didn't converge, so its highest stress is less sure. In r²SCAN, PBEsol and RPBE, the boundary with Bi gave way in part before its highest stress, so that is a rearranged structure's, and may depend much on the steps and the shaking.", "r²SCAN": -34.6, "RPBE": -30.1}]}]}